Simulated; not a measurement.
{"formula": "Y3Ga5TiO14", "space_group": "P321", "property": "effective masses", "method": {"name": "r²SCAN without spin–orbit coupling or phonons, as the bare bands' conductivity masses, averaged over each edge's carriers at 300 K", "program": "The DFT code and BoltzTraP2 26.3.1", "known_error": "We have no test on bands as narrow as its holes', whose masses depend strongly on the functional, and whose real carriers often hop as small polarons, while in our tests the electrons' masses of 12 semiconductors were 8% off HSE06's."}, "notes": ["A carrier's mass is the harmonic mean over directions.", "The distance to the next band is the least at one k-point, among the states within 0.1 eV of the edge.", "The remaining notes are on the crystal's structure and ground state.", "In a wide-gap oxide of Ti, V, Nb, Ta, Mo or W, the gap in r²SCAN is typically 0 to 15% below the measured edge of absorption, by our tests."], "values": {"electron_mass_mₑ": 2.7, "electron_masses_by_direction_mₑ": {"in the ab plane": 40, "along c": 0.96}, "electron_density_of_states_mass_mₑ": 5.0, "effective_density_of_conduction_states_at_300_K_per_cm3": 2.8e+20, "conduction_bottom_at": "Γ", "distance_to_the_next_conduction_band_eV": 0.27, "hole_mass_mₑ": 3.0, "hole_masses_by_direction_mₑ": {"in the ab plane": 23, "along c": 1.1}, "hole_density_of_states_mass_mₑ": 6.4, "effective_density_of_valence_states_at_300_K_per_cm3": 4.1e+20, "valence_top_at": "Γ", "distance_to_the_next_valence_band_eV": 0.09}, "structure": {"cell": {"a": 7.952, "c": 5.037}, "sites": [["Y", "3e", 0.422, 0, 0], ["Ga", "2d", "1/3", "2/3", 0.4629], ["Ga", "3f", 0.76, 0, 0.5], ["Ti", "1a", 0, 0, 0], ["O", "2d", "1/3", "2/3", 0.8203], ["O", "6g", 0.0664, 0.2206, 0.76], ["O", "6g", 0.1334, 0.674, 0.2875]], "relaxed_in": "r²SCAN", "starting_structure": "a guess, made by putting other elements into a known structure and scaling its cell"}, "ground_state": {"method": "r²SCAN", "program": "dft", "energy_above_hull_meV_per_atom": 54, "magnetic_order": "none"}, "run_times": {"this_property": ["r²SCAN single point with band energies, 5 runs (23 atoms, 36 k-points): from 11 s (bands at 31 k-points) to 72 s (bands at 320 k-points) on 16 vCPUs (AMD EPYC), summing to 3.5 min.", "r²SCAN single point with band energies (23 atoms, 36 k-points, bands at 1 k-point): 15 s on 4 vCPUs (AMD EPYC).", "BoltzTraP2, band interpolation and Boltzmann transport (23 atoms, 9 bands, 337 irreducible k-points): 5 s on 4 vCPUs (AMD EPYC).", "Together these used 58 vCPU-minutes."]}}